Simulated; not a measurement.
{"series": "Core-level shifts of Sn in wurtzite ZnO", "what_changes": "its site, its partner and the charge", "about": "These values are gathered from the members' own records, and the series may have further members that aren't given here. A pair of members is compared in the methods that have both. The methods disagree on it if two put it in opposite orders, each by more than any stated margin, and it's otherwise too close to tell if one is within that margin. Signs are counted likewise. A percentage is null where the mean size is within the margin. Agreement between methods doesn't show that they're right.", "quantities": [{"quantity": "its Sn 3d shift, against the line of Sn_Zn(+2) in the same crystal, in eV", "methods_and_checks": ["Each is a ΔSCF shift in VASP, with a whole core hole, on r²SCAN's structure in a cell of 140 sites, and is positive for a higher binding energy. A small v is a vacancy. This method missed its lab check: r²SCAN's shifts of hosts' atoms were a mean 56% off those measured for the same bonds at surfaces, at interfaces and in films, mostly too large at charged defects and too small at neutral ones, and its shifts of guests were 89% off. That of Si–H in silicon had the wrong sign, and no metal's line was checked."], "members": [{"member": "Ag_Zn–Sn_Zn(+1)", "note": "The Sn has 5 O at 1.97 to 2.11 Å.", "r²SCAN": -1.07, "HSE06": -1.2, "PBEsol": -0.98}, {"member": "Al_Zn–Sn_Zn(+1)", "note": "The Sn has 4 O at 2.11 to 2.39 Å.", "r²SCAN": -1.93, "HSE06": -2.2, "PBEsol": -1.66}, {"member": "Cu_Zn–Sn_Zn(+1)", "note": "The Sn has 4 O at 1.95 to 2.04 Å. With the hole the far atoms feel only part of the charge that they do of a hole in the perfect crystal (68% in r²SCAN and 69% in PBEsol). So some charge may have fallen towards that hole, or another final state may lie close by, and this shift is less sure.", "r²SCAN": -0.77, "HSE06": -0.75, "PBEsol": -0.7}, {"member": "F_O–Sn_Zn(+1)", "note": "The Sn has 3 O at 2.09 to 2.10 Å.", "r²SCAN": -1.67, "HSE06": -1.86, "PBEsol": -1.48}, {"member": "Ga_Zn–Sn_Zn(+1)", "note": "The Sn has 4 O at 2.12 to 2.47 Å.", "r²SCAN": -1.91, "HSE06": -2.16, "PBEsol": -1.64}, {"member": "In_Zn–Sn_Zn(+1)", "note": "The Sn has 4 O at 2.06 to 2.20 Å. With the hole the far atoms feel only part of the charge that they do of a hole in the perfect crystal (66% in PBEsol). So some charge may have fallen towards that hole, or another final state may lie close by, and this shift is less sure.", "r²SCAN": -1.84, "HSE06": -2.14, "PBEsol": -1.55}, {"member": "Li_Zn–Sn_Zn(+1)", "note": "The Sn has 5 O at 1.97 to 2.15 Å.", "r²SCAN": -0.99, "HSE06": -1.12, "PBEsol": -0.9}, {"member": "Mg_Zn–Sn_Zn(+2)", "note": "The Sn has 4 O at 1.97 to 1.99 Å.", "r²SCAN": 0.01, "HSE06": 0.0, "PBEsol": 0.0}, {"member": "N_O–Sn_Zn(+1)", "note": "The Sn has 1 N at 1.97 Å and 3 O at 2.00 to 2.02 Å.", "r²SCAN": -1.04, "HSE06": -1.16, "PBEsol": -0.93}, {"member": "S_O–Sn_Zn(+2)", "note": "The Sn has 4 O at 2.00 to 2.15 Å and 1 S at 2.41 Å.", "r²SCAN": -0.48, "HSE06": -0.6, "PBEsol": -0.42}, {"member": "Si_Zn–Sn_Zn(+2)", "note": "The Sn has 4 O at 2.10 to 2.58 Å.", "r²SCAN": -1.49, "HSE06": -1.7, "PBEsol": -1.27}, {"member": "Sn_Zn–H_i(+1)", "note": "The Sn has 3 O at 2.09 to 2.10 Å.", "r²SCAN": -1.73, "HSE06": -1.93, "PBEsol": -1.53}, {"member": "Sn_Zn–Sn_Zn(+2)", "note": "The Sn has 4 O at 2.02 to 2.15 Å. With the hole the far atoms feel only part of the charge that they do of a hole in the perfect crystal (70% in r²SCAN and 63% in PBEsol). So some charge may have fallen towards that hole, or another final state may lie close by, and this shift is less sure.", "r²SCAN": -0.93, "HSE06": -1.13, "PBEsol": -0.74}, {"member": "Sn_Zn–v_O(+2)", "note": "The Sn has 3 O at 2.06 to 2.07 Å.", "r²SCAN": -0.87, "HSE06": -1.01, "PBEsol": -0.76}, {"member": "Sn_Zn–v_Zn(0)", "note": "The Sn has 5 O at 1.93 to 2.26 Å.", "r²SCAN": -1.2, "HSE06": -1.3, "PBEsol": -1.13}], "agreement": {"margin": 0.1, "all methods": {"on_each_member's_sign": {"agree": 14, "disagree": 0, "too_close_to_tell": 1}, "on_each_pair's_order": {"agree": 89, "disagree": 0, "too_close_to_tell": 16}}, "HSE06 against r²SCAN": {"on_each_member's_sign": {"agree": 14, "disagree": 0, "too_close_to_tell": 1}, "on_each_pair's_order": {"agree": 92, "disagree": 0, "too_close_to_tell": 13}, "mean_difference": -0.157, "mean_absolute_difference_as_percent_of_the_mean_size": 13.3, "mean_absolute_difference_in_changes_between_members_as_percent_of_their_mean_size": 15.6}, "PBEsol against r²SCAN": {"on_each_member's_sign": {"agree": 14, "disagree": 0, "too_close_to_tell": 1}, "on_each_pair's_order": {"agree": 92, "disagree": 0, "too_close_to_tell": 13}, "mean_difference": 0.148, "mean_absolute_difference_as_percent_of_the_mean_size": 12.5, "mean_absolute_difference_in_changes_between_members_as_percent_of_their_mean_size": 16.2}}}]}